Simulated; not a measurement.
{"formula": "Ba9SrTi10O30", "space_group": "P4", "property": "relaxed structure and ground state", "method": {"name": "RPBE", "program": "dft", "in_general": "The crystal is relaxed with density functional theory in a plane-wave PAW code, using RPBE, a GGA functional, with spin. DFT starts from a learned potential's guess (PET-MAD or PET-OMat) where that lies near the starting structure, and from the starting structure too where the guess goes far. A few collinear magnetic orders are tried wherever a moment survives, and the relaxation keeps the starting symmetry unless such an order lowers it. All this is at 0 K, for perfectly ordered crystals, without zero-point energy, spin–orbit coupling, a Hubbard U or long-range dispersion forces.", "caveats": ["The real crystal has Ba and Sr at random. This is an ordered model of it, in a supercell of ten formula units."]}, "values": {"volume_Å3_per_atom": 14.09, "density_g_per_cm3": 5.38, "formation_energy_eV_per_atom": -2.912, "band_gap_eV": 1.88, "magnetic_order": "none"}, "structure": {"cell": {"a": 8.882, "c": 8.931}, "sites": [["Ba", "1a", 0, 0, 0], ["Ba", "4d", 0.2002, 0.4008, -0.0043], ["Ba", "4d", 0.1991, 0.4, 0.4994], ["Sr", "1a", 0, 0, 0.4733], ["Ti", "1b", 0.5, 0.5, 0.2455], ["Ti", "1b", 0.5, 0.5, 0.7402], ["Ti", "4d", 0.1006, 0.6996, 0.2452], ["Ti", "4d", 0.0984, 0.7037, 0.7411], ["O", "1b", 0.5, 0.5, 0.0448], ["O", "1b", 0.5, 0.5, 0.54], ["O", "2c", 0, 0.5, 0.2803], ["O", "2c", 0, 0.5, 0.7695], ["O", "4d", 0.0991, 0.1981, 0.2784], ["O", "4d", 0.0995, 0.2004, 0.7808], ["O", "4d", 0.1001, 0.6983, 0.0448], ["O", "4d", 0.0973, 0.7108, 0.5411], ["O", "4d", 0.3001, 0.6008, 0.2786], ["O", "4d", 0.3, 0.6013, 0.773]], "relaxed_in": "RPBE", "starting_structure": "a guess, made by putting Sr on some of the Ba sites of a supercell of BaTiO3", "before_relaxation": {"space_group": "P4", "cell": {"a": 8.901, "c": 8.027}, "sites": [["Ba", "1a", 0, 0, 0], ["Ba", "4d", 0.2, 0.4, 0], ["Ba", "4d", 0.2, 0.4, 0.5], ["Sr", "1a", 0, 0, 0.5], ["Ti", "1b", 0.5, 0.5, 0.239], ["Ti", "1b", 0.5, 0.5, 0.739], ["Ti", "4d", 0.1, 0.7, 0.239], ["Ti", "4d", 0.1, 0.7, 0.739], ["O", "1b", 0.5, 0.5, 0.0105], ["O", "1b", 0.5, 0.5, 0.5105], ["O", "2c", 0, 0.5, 0.256], ["O", "2c", 0, 0.5, 0.756], ["O", "4d", 0.1, 0.2, 0.256], ["O", "4d", 0.1, 0.2, 0.756], ["O", "4d", 0.1, 0.7, 0.0105], ["O", "4d", 0.1, 0.7, 0.5105], ["O", "4d", 0.3, 0.6, 0.256], ["O", "4d", 0.3, 0.6, 0.756]]}}, "notes_on_the_results": {"notes": ["Relaxed Ba₉SrTi₁₀O₃₀: space group P4, 50 atoms in the primitive cell, 14.09 Å³ per atom, 5.38 g/cm³", "Neighbours: Ba1 and Ba3 have 12 O at 2.78 to 3.20 Å [BaO₁₂ cuboctahedron]. Ba2 has 12 O (8 at 2.77 to 2.85 and 4 at 3.21 to 3.23 Å) [BaO₁₂ cuboctahedron]. Sr has 12 O (4 at 2.63, 4 at 2.78 and 4 at 3.39 Å) [SrO₁₂ cuboctahedron]. Ti1 and Ti2 have 5 O (1 at 1.79 and 4 at 2.01 Å) [TiO₅ square pyramid; more O from 2.63 Å]. Ti3 and Ti4 have 5 O at 1.79 to 2.03 Å [TiO₅ square pyramid; 1 more O at 2.65 to 2.71 Å]. O1, O2 and O7 have 1 Ti at 1.79 Å and 4 Ba at 2.82 to 2.85 Å. O3 and O9 have 2 Ti at 2.00 to 2.01 Å (162 to 163° apart) and 4 Ba (2 at 2.78 to 2.81 and 2 at 3.21 to 3.22 Å). O4 and O10 have 2 Ti at 2.01 to 2.03 Å (164 to 166° apart) and 4 Ba at 2.81 to 3.16 Å. O5 has 2 Ti at 2.01 and 2.02 Å (163° apart), 1 Sr at 2.63 Å and 3 Ba (1 at 2.81, 1 at 3.17 and 1 at 3.23 Å). O6 has 2 Ti at 1.99 and 2.00 Å (159° apart), 3 Ba (1 at 2.77, 1 at 2.79 and 1 at 3.20 Å) and 1 Sr at 3.39 Å. O8 has 1 Ti at 1.79 Å, 1 Sr at 2.78 Å and 3 Ba (1 at 2.83, 1 at 2.84 and 1 at 2.93 Å). The shortest Sr–Ti distance is 3.47 Å, Ba–Ti 3.53 Å, Ti–Ti 3.92 Å, Ba–Ba 3.96 Å and Ba–Sr 3.98 Å.", "Formation energy: −2.912 eV per atom, from bcc Ba (space group Im-3m), fcc Sr (space group Fm-3m, ferromagnetic in RPBE, unlike the real metal), hcp Ti (space group P6_3/mmc) and O₂ molecules.", "Magnetism: no moments survive from a start with parallel spins.", "Band gap (RPBE): 1.88 eV. Whether it is direct is left open, since the calculated cell is nearly 10 copies of a smaller one, whose bands it folds together."]}, "run_times": {"this_calculation": ["The learned potential PET-MAD, first guess at the structure, which DFT may not use (50 atoms): 13 s on 4 vCPUs (AMD EPYC).", "RPBE single point, 2 runs (50 atoms): 15 s (54 k-points) and 62 s (3×3×3 k-mesh, spin-polarised) on 16 vCPUs.", "RPBE relaxation, 2 runs (50 atoms, 3×3×3 k-mesh): 35 s (2 steps) and 2.4 min (16 steps) on 16 vCPUs (AMD EPYC).", "RPBE single point with band energies, 3 runs (50 atoms, 3×3×3 k-mesh): from 34 s (bands at 21 k-points) to 51 s (bands at 33 k-points) on 16 vCPUs (AMD EPYC), summing to 2.2 min.", "Together these used 1.7 vCPU-hours."]}}